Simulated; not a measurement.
{"formula": "Ba4LuRe2O12", "space_group": "R-3m", "property": "plasma frequency and Fermi velocity", "method": {"name": "r²SCAN", "program": "The DFT code and BoltzTraP2 26.3.1", "known_error": "In our tests on 28 metals, its plasma frequencies missed the measured ones by 13% in the median and were mostly too high, most of all in the magnets Fe and FeSn, at 1.7 and 2.6 times the measured."}, "notes": ["BoltzTraP2 interpolated the bands from 663 irreducible k-points. The sums over the Fermi surface are at 300 K, without spin–orbit coupling. The plasma frequency is Drude's, unscreened. All electrons are taken to have one mean free path λ, which isn't calculated. Correlations that make electrons heavier are left out.", "These are the figures of the magnetic order that is given, and can change much with that order.", "The remaining notes are on the crystal's structure and ground state.", "Without a U, r²SCAN can turn an insulating oxide or halide with moments into a metal.", "r²SCAN can give a metal moments that are too large, or that the real one lacks, and can choose the wrong order."], "caution": "The crystal's structure or ground state is in some doubt; see the notes after the results.", "structure": {"cell": {"a": 5.807, "c": 28.079}, "sites": [["Ba", "6c", 0, 0, 0.1336], ["Ba", "6c", 0, 0, 0.2893], ["Lu", "3a", 0, 0, 0], ["Re", "6c", 0, 0, 0.4212], ["O", "18h", 0.1553, 0.8447, 0.622], ["O", "18h", 0.1563, 0.8437, 0.4547]], "relaxed_in": "r²SCAN", "starting_structure": "a guess, made by putting other elements into another crystal's structure, and relaxing or resizing it with learned potentials"}, "values": {"plasma_frequency_eV": 0.78, "rms_fermi_velocity_1e5_m_per_s": 1.19, "resistivity_times_mean_free_path_1e-16_ohm_m2": 104, "lowest_plasma_frequency_eV": 0.68, "highest_plasma_frequency_eV": 0.83, "resistivity_times_mean_free_path_along_best_axis_1e-16_ohm_m2": 97.1, "resistivity_times_mean_free_path_along_worst_axis_1e-16_ohm_m2": 121, "spin_polarisation_of_current_percent": 99}, "ground_state": {"method": "r²SCAN", "program": "dft", "energy_above_hull_meV_per_atom": 0, "magnetic_order": "ferromagnetic"}, "notes_on_the_results": {"notes": ["The plasma frequency is 0.83 eV in the ab plane and 0.68 along c, with a root mean square of 0.78.", "The resistivity times λ is 97.1 × 10⁻¹⁶ Ω m² in the ab plane and 121 along c, with a harmonic mean of 104.", "The mean plasma frequency is 0.78 eV for the majority spin and 0.05 eV for the minority spin, which add in squares. In these sums the two spins have 0.24 and 0.00 states per eV and atom. With one relaxation time, the current's spin polarisation is 99%, in favour of the majority spin.", "The remaining notes are on the crystal's structure and ground state.", "The Re ions lie on a symmetry axis and, by a rough count from the net moment, may have their d level partly filled. Uniform strains that split it led to no clearly lower state, but no run started from a Jahn–Teller distortion that alternates from ion to ion. So r²SCAN could have missed a gap that needs such a distortion, or an order of the orbitals or charges.", "The ground state's Fermi level lies about 0.3 eV above a gap of about 2.4 eV, with 1 electron between them for every 19 atoms.", "Spin–orbit coupling takes the ground state's density of states at the Fermi level from 0.27 to 0.34 per eV per atom."]}, "run_times": {"this_property": ["r²SCAN single point with band energies, 7 runs (19 atoms, 392 k-points, spin-polarised): from 23 s (bands at 35 k-points) to 99 s (bands at 663 k-points) on 16 vCPUs (AMD EPYC), summing to 6.9 min.", "BoltzTraP2, band interpolation and Boltzmann transport, 4 runs (19 atoms, 9 bands): from 3 s (35 irreducible k-points) to 5 s (663 irreducible k-points) on 4 vCPUs (Intel Xeon), summing to 16 s.", "Together these used 1.9 vCPU-hours."]}}